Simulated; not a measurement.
{"material": "P-31m Ta₂N(0001) on I4/mmm Sr₂ZnN₂(001)", "family": "metals on semiconductors and insulators", "design": {"substrate": "Sr2ZnN2", "film": "Ta2N", "fit": 1}, "method": "One abrupt interface between two stoichiometric slabs in vacuum, at 0 K, with the film strained to the substrate. Indices are on the axes of each space group's standard setting. Each crystal was relaxed beforehand in r²SCAN+rVV10 in VASP. The learned potential PET-MAD ranked its faces and endings, and with D3 chose the arrangement, and but for magnetic metals and some other magnets set the film's thinning and inner displacements and each slab's far face, which DFT holds as they are. r²SCAN+rVV10 in our DFT code (PAW, 480 eV, dipole correction) relaxed up to 6 Å on each side of the interface, and the same atoms of each slab alone, for up to three pairs of endings. The values are those of the pair with the highest work of separation less the cost of its two cuts, which is the potential's less what the bare slabs gain in DFT. Band edges are those of the unstrained bulk crystals in HSE06, plus any spin–orbit shift from r²SCAN in VASP, lined up by the atoms' potentials in each slab's middle, and followed to the interface along any field there.", "check_against_measurements": {"summary": "The barriers were compared with published measurements on 249 pairs, whatever face was measured and with a pair's two barriers related by its measured gap, and were 0.45 eV off for electrons and 0.53 for holes (root mean square), with the largest misses on wide gaps. Their differences between two substrates under one metal beat predicting none, though for electrons only narrowly without the gaps of over 5 eV, but those between two metals on one substrate didn't: they were 0.44 eV off against 0.38, though 70% of those measured at 0.2 eV or more had the right sign. The works were compared with those of 62 pairs, mostly from liquid drops on ceramics or glass and then raised by 28% (the median by which the solid metals' calculated surface energies exceed their liquids' measured surface tensions), and were 0.76 J/m² too high on average, most of all on nitrides, SiC and diamond, and their differences were worse than predicting none (1.04 against 0.54 J/m²). The dipole is unchecked. Where two metals' barriers were calculated to differ by 0.65 eV or more, the measured difference was typically a third of that, so a ranking of metals is the calculation's, and may not hold in real contacts. The 25 electron barriers that were calculated at 0.6 eV or less, with 1.5 eV or more for holes, were 0.5 eV too low on average. About a fifth of the library was added after this comparison: most of its magnets, ordered alloys and semimetals, every crystal of over 24 atoms, and those with Pr, Nd or a noble gas. Eleven electron barriers with those metals, seven of them Cr's, were then 0.77 eV off, or 0.43 without Cr on BN, which was 2.2 eV too low. Three more were stopped unfinished.", "properties": {"electron barrier": {"bar": "missed, with an error in a change of substrate of 0.63 eV, against a bar of 0.40 and 1.31 for predicting no change", "least_change_taken_as_resolved": "0.65 eV"}, "hole barrier": {"bar": "missed, with an error in a change of substrate of 0.80 eV, against a bar of 0.40 and 1.71 for predicting no change", "least_change_taken_as_resolved": "0.8 eV"}}, "failed": {"a barrier's change between two metals on one substrate": "an error of 0.44 eV, against a bar of 0.40 and 0.38 for predicting no change", "work of separation": "an error in a change of 1.04 J/m², against a bar of 0.45 and 0.54 for predicting no change"}}, "known_limit": "Against measurements of liquid metals on crystals with a gap, this method's works of separation did worse than predicting no change. They are those of ideal, clean faces, and can be many times the measured ones, above all on diamond, SiC and nitrides. Our DFT code often warns that a k-mesh, which is shifted off Γ, lacks the crystal's symmetry. For 107 bulk crystals with that warning, the HSE06 gaps were within 0.1 eV of VASP's. Its effect on the slabs is untested.", "warnings": ["Nothing tests whether the two crystals would react, or whether this interface could be grown. Other faces, endings or oxygen contents can give very different values."], "caution": "Some of these results are doubtful; see the notes after them.", "substrate": {"formula": "Sr2ZnN2", "space_group": "I4/mmm", "lattice_lengths_A": [3.841, 3.841, 12.784], "face": "(001)", "cells_in_the_ending": 1, "outer_planes_before_relaxing": "SrN, Zn at 2.0 Å", "hse06_gap_eV": 1.62, "r2scan_rvv10_gap_without_spin_orbit_coupling_eV": 1.08, "spin_orbit_coupling_included": true, "bare_ionisation_energy_eV": 2.21, "bare_electron_affinity_eV": 0.59}, "film": {"formula": "Ta2N", "space_group": "P-31m", "lattice_lengths_A": [5.279, 5.279, 4.923], "face": "(0001)", "cells_in_the_ending": 1, "outer_planes_before_relaxing": "Ta₃, N at 1.2 Å, Ta₃ at 2.4 Å", "note": "The lattice lengths are the unstrained crystal's, and the bare levels the strained film's.", "bare_work_function_eV": 4.9}, "fit": "3 cells of Ta₂N(0001) on 5 of Sr₂ZnN₂(001), with [11-20] along [1-10], in 73.8 Å² and 181 atoms; the film is strained by +2.9% and −1.0% in the plane and −0.9% along its normal", "values": {"electron_barrier_eV": 0.39, "hole_barrier_eV": 1.23, "work_of_separation_J_per_m2": 2.11, "shortest_distance_across_A": 1.95, "interface_dipole_eV": 3.92}, "standard_errors": {"electron_barrier_eV": 0.06, "hole_barrier_eV": 0.06, "interface_dipole_eV": 0.06}, "definitions": {"electron_barrier_eV": "The substrate's conduction edge less the Fermi level.", "hole_barrier_eV": "The Fermi level less the substrate's valence edge.", "work_of_separation_J_per_m2": "The energy to part the interface into two relaxed slabs, with the film still strained.", "shortest_distance_across_A": "The shortest distance between an atom of the substrate and one of the film.", "interface_dipole_eV": "How far joining raises the film's levels against the substrate's, from where a common vacuum level puts them.", "standard_errors": "Rough allowances for tied endings, a field in a slab, charge in r²SCAN's bands or a semimetal's gap on the k-mesh. They aren't statistical, and leave out the method's own error."}, "search": ["the learned potential PET-MAD, with D3's dispersion, relaxed 30 placings of 3 pairs of endings, and has a work of separation of 2.58 J/m² for this one", "Sr₂ZnN₂ ends, before relaxing and in one cell of its face, in SrN, Zn at 2.0 Å", "Ta₂N ends, before relaxing and in one cell of its face, in Ta₃, N at 1.2 Å, Ta₃ at 2.4 Å"], "other_endings": ["in the same DFT with Ta₂N ending in N, Ta₃ at 1.2 Å, N at 2.5 Å, which ranks 0.90 J/m² behind: electron barrier 1.27 eV, hole barrier 0.35 eV, dipole +2.96 eV and work of separation 1.00 J/m² (its joined cell's furthest atom, of N, moved 0.32 Å; less sure, for charge in r²SCAN's own bands and states deep in a bare slab's gap)", "in the same DFT with Ta₂N ending in N₂, Ta₃ at 1.2 Å, N at 2.5 Å, which ranks 1.16 J/m² behind: electron barrier 1.27 eV, hole barrier 0.35 eV, dipole +2.98 eV and work of separation 0.96 J/m² (its joined cell's furthest atom, of N, moved 0.30 Å; less sure, for charge in r²SCAN's own bands and states deep in a bare slab's gap)"], "bonding": "shortest distance across 1.95 Å (Ta–N, the film's atom first); contacts within 1.17 times their covalent radii and 0.7 Å of both atoms' shortest: Ta–N 6.8 per nm² at 1.95–1.98 Å, Ta–Sr 5.4 per nm² at 2.77–2.95 Å", "structure": {"cell_A": [[3.841, 3.841, 0.0], [-11.524, 7.682, 0.0], [0.0, 0.0, 51.84]], "symbols": "Sr N Zn N Sr Sr N Zn N Sr Sr N Zn N Sr Sr N Zn N Sr Sr N Zn N Sr Sr N Zn N Sr Sr N Zn N Sr Sr N Zn N Sr Sr N Zn N Sr Sr N Zn N Sr Sr N Zn N Sr Sr N Zn N Sr Sr N Zn N Sr Sr N Zn N Sr Sr N Zn N Sr Sr N Zn N Sr Sr N Zn N Sr Sr N Zn N Sr Sr N Zn N Sr Sr N Zn N Sr N N Ta Ta Ta N Ta Ta Ta N N Ta Ta Ta N Ta Ta Ta N N Ta Ta Ta N Ta Ta Ta N N Ta Ta Ta N Ta Ta Ta N N Ta Ta Ta N Ta Ta Ta N N Ta Ta Ta N Ta Ta Ta N N Ta Ta Ta N Ta Ta Ta N N Ta Ta Ta N Ta Ta Ta N N Ta Ta Ta N Ta Ta Ta", "substrate_atoms": 100, "positions_from_the_learned_potential_A": [[-7.68, 7.68, 6.6], [-5.76, 9.6, 6.89], [-5.76, 9.6, 8.71], [-5.76, 9.6, 10.53], [-7.69, 7.68, 10.72], [-5.76, 9.6, 13.06], [-7.68, 7.68, 13.26], [-7.68, 7.68, 15.08], [-7.68, 7.68, 16.91], [-5.76, 9.6, 17.11], [-7.68, 7.68, 19.45], [-5.76, 9.6, 19.65], [-5.76, 9.6, 21.48], [-5.76, 9.6, 23.3], [-7.68, 7.68, 23.5], [-5.75, 9.61, 25.74], [-7.68, 7.69, 26.04], [-7.63, 7.74, 27.82], [-7.62, 7.75, 29.68], [-5.68, 9.69, 29.21], [-3.84, 3.84, 6.6], [-1.92, 5.76, 6.89], [-1.92, 5.76, 8.71], [-1.92, 5.76, 10.53], [-3.85, 3.84, 10.72], [-1.92, 5.76, 13.06], [-3.84, 3.84, 13.26], [-3.84, 3.84, 15.08], [-3.84, 3.84, 16.91], [-1.92, 5.76, 17.11], [-3.84, 3.84, 19.45], [-1.92, 5.76, 19.65], [-1.92, 5.76, 21.48], [-1.92, 5.76, 23.3], [-3.84, 3.84, 23.5], [-1.93, 5.76, 25.82], [-3.84, 3.83, 26.1], [-3.8, 3.76, 27.9], [-3.76, 3.68, 29.79], [-2.04, 5.83, 29.61], [-3.84, 7.68, 6.6], [-5.76, 5.76, 6.89], [-5.76, 5.76, 8.71], [-5.76, 5.76, 10.53], [-3.85, 7.68, 10.72], [-5.76, 5.76, 13.06], [-3.84, 7.68, 13.26], [-3.84, 7.68, 15.08], [-3.84, 7.68, 16.91], [-5.76, 5.76, 17.11], [-3.84, 7.68, 19.45], [-5.76, 5.76, 19.65], [-5.76, 5.76, 21.48], [-5.76, 5.76, 23.3], [-3.84, 7.68, 23.5], [-5.75, 5.75, 25.82], [-3.84, 7.69, 26.07], [-3.87, 7.71, 27.86], [-4.01, 7.88, 29.74], [-5.71, 5.72, 29.62], [-11.52, 7.68, 6.6], [-9.6, 9.6, 6.89], [-9.6, 9.6, 8.71], [1.92, 1.92, 10.53], [3.84, 3.84, 10.72], [1.92, 1.92, 13.06], [-7.68, 11.52, 13.26], [-7.68, 11.52, 15.08], [3.84, 3.84, 16.91], [1.92, 1.92, 17.11], [3.84, 3.84, 19.45], [1.92, 1.92, 19.65], [-9.6, 9.6, 21.48], [-9.6, 9.6, 23.3], [-7.68, 11.52, 23.5], [1.91, 1.93, 25.82], [-11.52, 7.68, 26.07], [-7.66, 11.5, 27.86], [-7.49, 11.36, 29.75], [1.88, 1.98, 29.62], [0.01, 3.84, 6.6], [-1.92, 1.92, 6.89], [-1.92, 1.92, 8.71], [-1.92, 1.92, 10.53], [-0.0, 3.84, 10.72], [-1.92, 1.92, 13.06], [-0.0, 3.84, 13.26], [-0.0, 3.84, 15.08], [-0.0, 3.84, 16.91], [-1.92, 1.92, 17.11], [-0.0, 3.84, 19.45], [-1.92, 1.92, 19.65], [-1.92, 1.92, 21.48], [-1.92, 1.92, 23.3], [-0.0, 3.84, 23.5], [-1.92, 1.92, 25.82], [-0.01, 3.84, 26.1], [-0.08, 3.89, 27.9], [-0.16, 3.94, 29.79], [-1.85, 1.8, 29.61], [-2.06, 4.78, 45.24], [0.92, 5.64, 45.24], [1.37, 3.95, 44.29], [-0.8, 6.01, 44.33], [-1.7, 3.06, 44.33], [-5.07, 3.9, 43.11], [-1.24, 1.34, 41.93], [-0.38, 4.33, 41.91], [-3.37, 3.47, 41.92], [-2.1, 4.76, 40.69], [0.9, 5.6, 40.69], [1.31, 3.89, 39.45], [-0.81, 6.02, 39.46], [-1.67, 3.05, 39.46], [-5.09, 3.89, 38.25], [-1.22, 1.3, 37.07], [-0.4, 4.32, 37.09], [-3.38, 3.46, 37.09], [-2.11, 4.77, 35.9], [0.92, 5.59, 35.9], [1.25, 3.87, 34.62], [-0.79, 6.0, 34.64], [-1.7, 3.07, 34.64], [-5.08, 3.81, 33.45], [-1.42, 1.22, 32.52], [-0.28, 4.02, 31.77], [-3.67, 3.57, 31.77], [3.06, 3.5, 45.24], [-9.32, 8.2, 45.24], [-8.87, 6.51, 44.29], [0.48, 0.88, 44.33], [-8.1, 9.47, 44.33], [0.05, 2.62, 43.11], [-7.64, 7.74, 41.93], [-6.79, 10.73, 41.91], [1.76, 2.19, 41.92], [3.02, 3.48, 40.69], [-9.34, 8.16, 40.69], [-8.93, 6.45, 39.45], [0.47, 0.9, 39.46], [-8.08, 9.45, 39.46], [0.04, 2.61, 38.25], [-7.63, 7.75, 37.01], [-6.75, 10.7, 37.01], [1.77, 2.15, 37.05], [3.0, 3.42, 35.82], [-9.29, 8.14, 35.75], [-8.85, 6.53, 34.24], [0.45, 0.91, 34.69], [-7.99, 9.47, 34.45], [-0.04, 2.61, 33.45], [-7.5, 7.88, 31.68], [-7.13, 10.91, 31.66], [1.73, 1.93, 32.49], [-7.18, 6.06, 45.24], [-4.2, 6.92, 45.24], [-3.75, 5.23, 44.29], [-5.92, 7.29, 44.33], [-2.98, 8.18, 44.33], [-6.35, 9.03, 43.11], [-2.52, 6.46, 41.93], [-5.51, 5.61, 41.91], [-4.65, 8.59, 41.92], [-7.22, 6.04, 40.69], [-4.22, 6.88, 40.69], [-3.81, 5.17, 39.45], [-5.93, 7.3, 39.46], [-2.95, 8.17, 39.46], [-6.37, 9.01, 38.25], [-2.56, 6.48, 37.07], [-5.54, 5.62, 37.05], [-4.68, 8.63, 37.01], [-7.24, 6.09, 35.75], [-4.28, 6.86, 35.82], [-3.82, 5.1, 34.62], [-5.91, 7.39, 34.44], [-2.94, 8.14, 34.69], [-6.29, 9.09, 33.14], [-2.62, 6.26, 32.52], [-5.76, 5.58, 32.49], [-4.46, 8.24, 31.66]], "relaxed_positions_A": [[-7.68, 7.68, 6.6], [-5.76, 9.6, 6.89], [-5.76, 9.6, 8.71], [-5.76, 9.6, 10.53], [-7.69, 7.68, 10.72], [-5.76, 9.6, 13.06], [-7.68, 7.68, 13.26], [-7.68, 7.68, 15.08], [-7.68, 7.68, 16.91], [-5.76, 9.6, 17.11], [-7.68, 7.68, 19.45], [-5.76, 9.6, 19.65], [-5.76, 9.6, 21.48], [-5.76, 9.6, 23.3], [-7.68, 7.68, 23.5], [-5.75, 9.61, 25.74], [-7.7, 7.67, 26.05], [-7.59, 7.78, 27.84], [-7.64, 7.73, 29.72], [-5.66, 9.72, 29.1], [-3.84, 3.84, 6.6], [-1.92, 5.76, 6.89], [-1.92, 5.76, 8.71], [-1.92, 5.76, 10.53], [-3.85, 3.84, 10.72], [-1.92, 5.76, 13.06], [-3.84, 3.84, 13.26], [-3.84, 3.84, 15.08], [-3.84, 3.84, 16.91], [-1.92, 5.76, 17.11], [-3.84, 3.84, 19.45], [-1.92, 5.76, 19.65], [-1.92, 5.76, 21.48], [-1.92, 5.76, 23.3], [-3.84, 3.84, 23.5], [-1.93, 5.75, 25.85], [-3.83, 3.78, 26.07], [-3.88, 3.85, 27.9], [-3.75, 3.64, 29.81], [-2.07, 5.82, 29.62], [-3.84, 7.68, 6.6], [-5.76, 5.76, 6.89], [-5.76, 5.76, 8.71], [-5.76, 5.76, 10.53], [-3.85, 7.68, 10.72], [-5.76, 5.76, 13.06], [-3.84, 7.68, 13.26], [-3.84, 7.68, 15.08], [-3.84, 7.68, 16.91], [-5.76, 5.76, 17.11], [-3.84, 7.68, 19.45], [-5.76, 5.76, 19.65], [-5.76, 5.76, 21.48], [-5.76, 5.76, 23.3], [-3.84, 7.68, 23.5], [-5.76, 5.75, 25.87], [-3.85, 7.76, 26.05], [-3.89, 7.59, 27.88], [-4.06, 7.96, 29.8], [-5.71, 5.73, 29.69], [-11.52, 7.68, 6.6], [-9.6, 9.6, 6.89], [-9.6, 9.6, 8.71], [1.92, 1.92, 10.53], [3.84, 3.84, 10.72], [1.92, 1.92, 13.06], [-7.68, 11.52, 13.26], [-7.68, 11.52, 15.08], [3.84, 3.84, 16.91], [1.92, 1.92, 17.11], [3.84, 3.84, 19.45], [1.92, 1.92, 19.65], [-9.6, 9.6, 21.48], [-9.6, 9.6, 23.3], [-7.68, 11.52, 23.5], [1.9, 1.93, 25.88], [-11.44, 7.67, 26.05], [-7.79, 11.48, 27.88], [-7.41, 11.31, 29.8], [1.88, 1.97, 29.69], [0.01, 3.84, 6.6], [-1.92, 1.92, 6.89], [-1.92, 1.92, 8.71], [-1.92, 1.92, 10.53], [-0.0, 3.84, 10.72], [-1.92, 1.92, 13.06], [0.0, 3.84, 13.26], [0.0, 3.84, 15.08], [0.0, 3.84, 16.91], [-1.92, 1.92, 17.11], [0.0, 3.84, 19.45], [-1.92, 1.92, 19.65], [-1.92, 1.92, 21.48], [-1.92, 1.92, 23.3], [0.0, 3.84, 23.5], [-1.93, 1.91, 25.85], [-0.07, 3.86, 26.07], [0.01, 3.81, 27.9], [-0.21, 3.94, 29.81], [-1.86, 1.77, 29.63], [-2.03, 4.8, 45.22], [0.95, 5.66, 45.22], [1.4, 3.97, 44.27], [-0.77, 6.03, 44.31], [-1.67, 3.08, 44.31], [-5.05, 3.92, 43.09], [-1.21, 1.36, 41.91], [-0.36, 4.35, 41.9], [-3.34, 3.49, 41.9], [-2.07, 4.78, 40.68], [0.93, 5.62, 40.68], [1.34, 3.91, 39.43], [-0.79, 6.04, 39.44], [-1.65, 3.06, 39.44], [-5.06, 3.91, 38.23], [-1.22, 1.32, 37.06], [-0.37, 4.31, 37.05], [-3.37, 3.48, 37.05], [-2.09, 4.78, 35.85], [0.93, 5.6, 35.85], [1.27, 3.89, 34.59], [-0.8, 6.0, 34.61], [-1.69, 3.05, 34.61], [-5.05, 3.82, 33.42], [-1.37, 1.24, 32.48], [-0.36, 4.04, 31.75], [-3.65, 3.48, 31.75], [3.09, 3.51, 45.22], [-9.29, 8.22, 45.22], [-8.84, 6.53, 44.27], [0.51, 0.9, 44.31], [-8.07, 9.48, 44.31], [0.08, 2.64, 43.09], [-7.61, 7.76, 41.91], [-6.76, 10.75, 41.9], [1.78, 2.21, 41.9], [3.05, 3.5, 40.68], [-9.31, 8.18, 40.68], [-8.9, 6.47, 39.43], [0.5, 0.92, 39.44], [-8.05, 9.47, 39.44], [0.06, 2.63, 38.23], [-7.63, 7.74, 37.01], [-6.75, 10.72, 37.0], [1.78, 2.18, 37.01], [3.02, 3.44, 35.79], [-9.28, 8.14, 35.73], [-8.84, 6.53, 34.28], [0.46, 0.92, 34.63], [-7.98, 9.49, 34.43], [-0.03, 2.64, 33.42], [-7.54, 7.84, 31.69], [-7.02, 10.87, 31.7], [1.78, 2.03, 32.46], [-7.15, 6.08, 45.22], [-4.17, 6.94, 45.22], [-3.72, 5.25, 44.27], [-5.89, 7.31, 44.31], [-2.95, 8.2, 44.31], [-6.33, 9.05, 43.09], [-2.49, 6.48, 41.91], [-5.48, 5.63, 41.9], [-4.62, 8.61, 41.9], [-7.19, 6.06, 40.68], [-4.19, 6.9, 40.68], [-3.78, 5.19, 39.43], [-5.91, 7.32, 39.44], [-2.93, 8.19, 39.44], [-6.34, 9.03, 38.23], [-2.53, 6.47, 37.06], [-5.51, 5.62, 37.01], [-4.65, 8.62, 37.0], [-7.23, 6.09, 35.73], [-4.25, 6.87, 35.79], [-3.8, 5.12, 34.59], [-5.89, 7.39, 34.43], [-2.93, 8.15, 34.63], [-6.27, 9.1, 33.14], [-2.61, 6.31, 32.48], [-5.66, 5.63, 32.46], [-4.5, 8.35, 31.7]], "largest_force_eV_per_A": 0.091}, "notes_on_the_results": {"warnings": ["The slab of Sr₂ZnN₂ carries a field, by which its levels are put 0.38 eV lower at the interface than in its middle. The values are less sure for that.", "Alone, the slab of Sr₂ZnN₂ has states deep in its gap, as a face that isn't fully reconstructed does. Its bare levels, the dipole and the work may therefore be far from a real surface's.", "Relaxation hadn't settled in the joined cell (0.09 eV/Å)."]}, "run_times": ["structure search with the learned potential PET-MAD and D3 (181 atoms): 259 s on 16 vCPUs (Intel Xeon).", "r²SCAN+rVV10 potentials and edges of a bulk crystal in our DFT code (5 atoms): 4 s on 16 vCPUs (AMD EPYC).", "HSE06 band edges of a bulk crystal in our DFT code (5 atoms): 6 s on 16 vCPUs (AMD EPYC).", "r²SCAN+rVV10 relaxation of a slab in our DFT code, 3 runs (181 atoms): 4,954 to 7,957 s each on 16 vCPUs (AMD EPYC, Intel Xeon).", "r²SCAN+rVV10 single point of a slab in our DFT code (181 atoms): 1,009 s on 60 vCPUs (AMD EPYC).", "r²SCAN+rVV10 relaxation of a slab in our DFT code, 6 runs (81 to 181 atoms): 135 to 1,373 s each on 16 vCPUs (AMD EPYC, Intel Xeon).", "r²SCAN+rVV10 single point of a slab in our DFT code, 4 runs (81 to 100 atoms): 134 to 328 s each on 16 vCPUs (AMD EPYC).", "r²SCAN+rVV10 single point of a slab in our DFT code, 2 runs (181 atoms): 497 s each on 60 vCPUs (AMD EPYC, Intel Xeon)."]}